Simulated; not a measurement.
{"material": "Im-3m Ta(110) on F-43m CdS(110)", "family": "metals on semiconductors and insulators", "design": {"substrate": "CdS F-43m", "film": "Ta", "fit": 1}, "method": "One abrupt interface between two stoichiometric slabs in vacuum, at 0 K, with the film strained to the substrate. Indices are on the axes of each space group's standard setting. Each crystal was relaxed beforehand in r²SCAN+rVV10 in VASP. The learned potential PET-MAD ranked its faces and endings, and with D3 chose the arrangement, and but for magnetic metals and some other magnets set the film's thinning and inner displacements and each slab's far face, which DFT holds as they are. r²SCAN+rVV10 in our DFT code (PAW, 480 eV, dipole correction) relaxed up to 6 Å on each side of the interface, and the same atoms of each slab alone, for up to three pairs of endings. The values are those of the pair with the highest work of separation less the cost of its two cuts, which is the potential's less what the bare slabs gain in DFT. Band edges are those of the unstrained bulk crystals in HSE06, plus any spin–orbit shift from r²SCAN in VASP, lined up by the atoms' potentials in each slab's middle, and followed to the interface along any field there.", "check_against_measurements": {"summary": "The barriers were compared with published measurements on 249 pairs, whatever face was measured and with a pair's two barriers related by its measured gap, and were 0.45 eV off for electrons and 0.53 for holes (root mean square), with the largest misses on wide gaps. Their differences between two substrates under one metal beat predicting none, though for electrons only narrowly without the gaps of over 5 eV, but those between two metals on one substrate didn't: they were 0.44 eV off against 0.38, though 70% of those measured at 0.2 eV or more had the right sign. The works were compared with those of 62 pairs, mostly from liquid drops on ceramics or glass and then raised by 28% (the median by which the solid metals' calculated surface energies exceed their liquids' measured surface tensions), and were 0.76 J/m² too high on average, most of all on nitrides, SiC and diamond, and their differences were worse than predicting none (1.04 against 0.54 J/m²). The dipole is unchecked. Where two metals' barriers were calculated to differ by 0.65 eV or more, the measured difference was typically a third of that, so a ranking of metals is the calculation's, and may not hold in real contacts. The 25 electron barriers that were calculated at 0.6 eV or less, with 1.5 eV or more for holes, were 0.5 eV too low on average. About a fifth of the library was added after this comparison: most of its magnets, ordered alloys and semimetals, every crystal of over 24 atoms, and those with Pr, Nd or a noble gas. Eleven electron barriers with those metals, seven of them Cr's, were then 0.77 eV off, or 0.43 without Cr on BN, which was 2.2 eV too low. Three more were stopped unfinished.", "properties": {"electron barrier": {"bar": "missed, with an error in a change of substrate of 0.63 eV, against a bar of 0.40 and 1.31 for predicting no change", "least_change_taken_as_resolved": "0.65 eV"}, "hole barrier": {"bar": "missed, with an error in a change of substrate of 0.80 eV, against a bar of 0.40 and 1.71 for predicting no change", "least_change_taken_as_resolved": "0.8 eV"}}, "failed": {"a barrier's change between two metals on one substrate": "an error of 0.44 eV, against a bar of 0.40 and 0.38 for predicting no change", "work of separation": "an error in a change of 1.04 J/m², against a bar of 0.45 and 0.54 for predicting no change"}}, "known_limit": "Against measurements of liquid metals on crystals with a gap, this method's works of separation did worse than predicting no change. They are those of ideal, clean faces, and can be many times the measured ones, above all on diamond, SiC and nitrides. Our DFT code often warns that a k-mesh, which is shifted off Γ, lacks the crystal's symmetry. For 107 bulk crystals with that warning, the HSE06 gaps were within 0.1 eV of VASP's. Its effect on the slabs is untested.", "warnings": ["Nothing tests how far the two crystals would react in time, or whether this interface could be grown. Other faces, endings or oxygen contents can give very different values."], "caution": "Some of these results are doubtful; see the notes after them.", "substrate": {"formula": "CdS", "space_group": "F-43m", "lattice_lengths_A": [5.862, 5.862, 5.862], "face": "(110)", "cells_in_the_ending": 1, "outer_planes_before_relaxing": "CdS, CdS at 2.1 Å", "on_the_relaxed_bare_face": "each element's outermost atom lies at a depth of 0.0 Å for S and 0.7 Å for Cd", "hse06_gap_eV": 2.11, "r2scan_rvv10_gap_without_spin_orbit_coupling_eV": 1.5, "spin_orbit_coupling_included": true, "bare_ionisation_energy_eV": 6.69, "bare_electron_affinity_eV": 4.58}, "film": {"formula": "Ta", "space_group": "Im-3m", "lattice_lengths_A": [3.294, 3.294, 3.294], "face": "(110)", "cells_in_the_ending": 1, "outer_planes_before_relaxing": "Ta, Ta at 2.3 Å", "note": "The lattice lengths are the unstrained crystal's, and the bare levels the strained film's.", "bare_work_function_eV": 4.85}, "fit": "6 cells of Ta(110) on 2 of CdS(110), with [1-1-1] along [001], in 48.6 Å² and 74 atoms; the film is strained by +2.7% and +2.7% in the plane and −3.0% along its normal", "values": {"electron_barrier_eV": -0.19, "hole_barrier_eV": 2.3, "work_of_separation_J_per_m2": 2.5, "shortest_distance_across_A": 2.51, "interface_dipole_eV": 0.46}, "standard_errors": {"electron_barrier_eV": 0.2, "hole_barrier_eV": 0.2, "interface_dipole_eV": 0.2}, "definitions": {"electron_barrier_eV": "The substrate's conduction edge less the Fermi level.", "hole_barrier_eV": "The Fermi level less the substrate's valence edge.", "work_of_separation_J_per_m2": "The energy to part the interface into two relaxed slabs, with the film still strained.", "shortest_distance_across_A": "The shortest distance between an atom of the substrate and one of the film.", "interface_dipole_eV": "How far joining raises the film's levels against the substrate's, from where a common vacuum level puts them.", "standard_errors": "Rough allowances for tied endings, a field in a slab, charge in r²SCAN's bands or a semimetal's gap on the k-mesh. They aren't statistical, and leave out the method's own error."}, "search": ["the learned potential PET-MAD, with D3's dispersion, relaxed 32 placings, and has a work of separation of 2.58 J/m² for this one", "CdS ends, before relaxing and in one cell of its face, in CdS, CdS at 2.1 Å"], "other_endings": [], "bonding": "shortest distance across 2.51 Å (Ta–S, the film's atom first); contacts within 1.17 times their covalent radii and 0.7 Å of both atoms' shortest: Ta–S 12.3 per nm² at 2.51–2.54 Å, Ta–Cd 12.3 per nm² at 2.78–3.21 Å", "structure": {"cell_A": [[0.0, 5.862, 0.0], [-8.29, 0.0, 0.0], [0.0, 0.0, 46.08]], "symbols": "Cd S Cd S Cd S Cd S Cd S Cd S Cd S Cd S Cd S Cd S Cd S Cd S Cd S Cd S Cd S Cd S Cd S Cd S Cd S Cd S Cd S Cd S Ta Ta Ta Ta Ta Ta Ta Ta Ta Ta Ta Ta Ta Ta Ta Ta Ta Ta Ta Ta Ta Ta Ta Ta Ta Ta Ta Ta Ta Ta", "substrate_atoms": 44, "positions_from_the_learned_potential_A": [[-4.14, 0.44, 7.69], [-2.06, 1.59, 7.04], [-2.07, 2.96, 9.14], [-4.14, 4.42, 9.31], [-4.14, 0.05, 11.37], [-2.07, 1.51, 11.28], [-2.07, 2.93, 13.38], [-4.15, 4.4, 13.38], [-4.15, 0.0, 15.46], [-2.07, 1.47, 15.46], [-2.07, 2.93, 17.53], [-4.15, 4.4, 17.53], [-4.15, 0.0, 19.6], [-2.07, 1.47, 19.6], [-2.07, 2.93, 21.67], [-4.15, 4.4, 21.67], [-4.1, 0.09, 23.66], [-2.04, 1.53, 23.82], [-1.99, 2.9, 25.94], [-4.13, 4.24, 25.54], [-4.2, 5.08, 27.83], [-2.04, 1.77, 28.27], [-8.28, 0.44, 7.69], [-6.21, 1.59, 7.04], [-6.21, 2.96, 9.14], [-8.28, 4.42, 9.31], [-8.29, 0.05, 11.37], [-6.21, 1.51, 11.28], [-6.22, 2.93, 13.38], [0.0, 4.4, 13.38], [0.0, 0.0, 15.46], [-6.22, 1.47, 15.46], [-6.22, 2.93, 17.53], [0.0, 4.4, 17.53], [0.0, 0.0, 19.6], [-6.22, 1.47, 19.6], [-6.22, 2.93, 21.67], [0.0, 4.4, 21.67], [-0.04, 0.01, 23.68], [-6.24, 1.44, 23.75], [-6.35, 3.01, 25.65], [-0.06, 4.57, 25.85], [-7.21, 5.55, 27.86], [-6.66, 2.47, 28.25], [-2.97, 0.14, 39.04], [-4.35, 5.03, 36.91], [-2.97, 0.14, 34.6], [-4.36, 5.03, 32.31], [-2.93, 0.24, 30.09], [-5.73, 1.12, 39.04], [-7.11, 0.14, 36.91], [-5.73, 1.12, 34.6], [-7.09, 0.16, 32.33], [-5.7, 1.03, 30.06], [-0.2, 2.1, 39.04], [-1.59, 1.12, 36.91], [-0.2, 2.1, 34.6], [-1.58, 1.13, 32.32], [-0.2, 2.08, 29.97], [-2.97, 3.07, 39.04], [-4.35, 2.1, 36.91], [-2.97, 3.08, 34.6], [-4.34, 2.1, 32.29], [-2.95, 3.22, 30.1], [-5.73, 4.05, 39.04], [-7.11, 3.08, 36.91], [-5.73, 4.05, 34.6], [-7.11, 3.08, 32.29], [-5.74, 3.99, 30.04], [-0.2, 5.03, 39.04], [-1.59, 4.05, 36.91], [-0.2, 5.03, 34.6], [-1.61, 4.04, 32.37], [-0.28, 4.99, 30.33]], "relaxed_positions_A": [[-4.14, 0.44, 7.69], [-2.06, 1.59, 7.04], [-2.07, 2.96, 9.14], [-4.14, 4.42, 9.31], [-4.14, 0.05, 11.37], [-2.07, 1.51, 11.28], [-2.07, 2.93, 13.38], [-4.15, 4.4, 13.38], [-4.15, 0.0, 15.46], [-2.07, 1.47, 15.46], [-2.07, 2.93, 17.53], [-4.15, 4.4, 17.53], [-4.15, 0.0, 19.6], [-2.07, 1.47, 19.6], [-2.07, 2.93, 21.67], [-4.15, 4.4, 21.67], [-4.09, 0.07, 23.7], [-2.04, 1.53, 23.8], [-1.99, 2.88, 25.99], [-4.13, 4.2, 25.53], [-4.2, 5.08, 27.83], [-2.02, 1.72, 28.29], [-8.28, 0.44, 7.69], [-6.21, 1.59, 7.04], [-6.21, 2.96, 9.14], [-8.28, 4.42, 9.31], [-8.29, 0.05, 11.37], [-6.21, 1.51, 11.28], [-6.22, 2.93, 13.38], [0.0, 4.4, 13.38], [0.0, 0.0, 15.46], [-6.22, 1.47, 15.46], [-6.22, 2.93, 17.53], [0.0, 4.4, 17.53], [0.0, 0.0, 19.6], [-6.22, 1.47, 19.6], [-6.22, 2.93, 21.67], [0.0, 4.4, 21.67], [-0.05, 0.0, 23.71], [-6.24, 1.43, 23.73], [-6.36, 2.98, 25.69], [-0.06, 4.55, 25.85], [-7.19, 5.58, 27.88], [-6.67, 2.52, 28.28], [-2.97, 0.16, 39.03], [-4.35, 5.04, 36.91], [-2.97, 0.16, 34.6], [-4.36, 5.04, 32.34], [-2.96, 0.21, 30.11], [-5.73, 1.13, 39.03], [-7.11, 0.16, 36.91], [-5.73, 1.13, 34.6], [-7.09, 0.16, 32.34], [-5.72, 1.04, 30.08], [-0.21, 2.11, 39.03], [-1.59, 1.13, 36.91], [-0.2, 2.11, 34.6], [-1.57, 1.14, 32.34], [-0.2, 2.1, 30.0], [-2.97, 3.09, 39.03], [-4.35, 2.11, 36.91], [-2.97, 3.09, 34.6], [-4.35, 2.12, 32.32], [-2.93, 3.22, 30.12], [-5.73, 4.06, 39.03], [-7.11, 3.09, 36.91], [-5.73, 4.07, 34.6], [-7.12, 3.09, 32.3], [-5.7, 4.02, 30.07], [-0.21, 5.04, 39.03], [-1.59, 4.07, 36.91], [-0.2, 5.04, 34.6], [-1.62, 4.06, 32.4], [-0.28, 5.02, 30.36]], "largest_force_eV_per_A": 0.033}, "notes_on_the_results": {"warnings": ["The Fermi level has reached r²SCAN's own conduction band, whose carriers hold it back, so the barriers are less sure. The edges are read just behind the relaxed atoms.", "A negative barrier's size isn't reliable, since the edges were corrected after the charge had settled, and the k-mesh misses the band's extremum. It means that there is little or no barrier, and that the other is about the gap.", "The joined cell has rearranged, moving an atom of S in CdS by 1.2 Å, and another search could end elsewhere.", "The crystals have begun to react or mix, and the values include that. These atoms have lost at least half of their shortest bonds to their own crystal, and are bonded to the other: 1 Cd of CdS (from S to Ta) and 1 S of CdS (from Cd to Ta)."]}, "run_times": ["structure search with the learned potential PET-MAD and D3 (74 atoms): 113 s on 16 vCPUs (AMD EPYC).", "r²SCAN+rVV10 potentials and edges of a bulk crystal in our DFT code (2 atoms): 13 s on 16 vCPUs (Intel Xeon).", "HSE06 band edges of a bulk crystal in our DFT code (2 atoms): 7 s on 16 vCPUs (Intel Xeon).", "r²SCAN+rVV10 relaxation of a slab in our DFT code, 3 runs (30 to 74 atoms): 21 to 202 s each on 16 vCPUs (AMD EPYC, Intel Xeon).", "r²SCAN+rVV10 single point of a slab in our DFT code, 3 runs (30 to 74 atoms): 21 to 192 s each on 16 vCPUs (AMD EPYC)."]}